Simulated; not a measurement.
{"material": "Pm-3m LuPd(100) on I4₁/amd TiO₂(112)", "family": "metals on semiconductors and insulators", "design": {"substrate": "TiO2 I4_1/amd", "film": "LuPd", "fit": 1}, "method": "One abrupt interface between two stoichiometric slabs in vacuum, at 0 K, with the film strained to the substrate. Indices are on the axes of each space group's standard setting. Each crystal was relaxed beforehand in r²SCAN+rVV10 in VASP. The learned potential PET-MAD ranked its faces and endings, and with D3 chose the arrangement, and but for magnetic metals and some other magnets set the film's thinning and inner displacements and each slab's far face, which DFT holds as they are. r²SCAN+rVV10 in our DFT code (PAW, 480 eV, dipole correction) relaxed up to 6 Å on each side of the interface, and the same atoms of each slab alone, for up to three pairs of endings. The values are those of the pair with the highest work of separation less the cost of its two cuts, which is the potential's less what the bare slabs gain in DFT. Band edges are those of the unstrained bulk crystals in HSE06, plus any spin–orbit shift from r²SCAN in VASP, lined up by the atoms' potentials in each slab's middle, and followed to the interface along any field there.", "check_against_measurements": {"summary": "The barriers were compared with published measurements on 249 pairs, whatever face was measured and with a pair's two barriers related by its measured gap, and were 0.45 eV off for electrons and 0.53 for holes (root mean square), with the largest misses on wide gaps. Their differences between two substrates under one metal beat predicting none, though for electrons only narrowly without the gaps of over 5 eV, but those between two metals on one substrate didn't: they were 0.44 eV off against 0.38, though 70% of those measured at 0.2 eV or more had the right sign. The works were compared with those of 62 pairs, mostly from liquid drops on ceramics or glass and then raised by 28% (the median by which the solid metals' calculated surface energies exceed their liquids' measured surface tensions), and were 0.76 J/m² too high on average, most of all on nitrides, SiC and diamond, and their differences were worse than predicting none (1.04 against 0.54 J/m²). The dipole is unchecked. Where two metals' barriers were calculated to differ by 0.65 eV or more, the measured difference was typically a third of that, so a ranking of metals is the calculation's, and may not hold in real contacts. The 25 electron barriers that were calculated at 0.6 eV or less, with 1.5 eV or more for holes, were 0.5 eV too low on average. About a fifth of the library was added after this comparison: most of its magnets, ordered alloys and semimetals, every crystal of over 24 atoms, and those with Pr, Nd or a noble gas. Eleven electron barriers with those metals, seven of them Cr's, were then 0.77 eV off, or 0.43 without Cr on BN, which was 2.2 eV too low. Three more were stopped unfinished.", "properties": {"electron barrier": {"bar": "missed, with an error in a change of substrate of 0.63 eV, against a bar of 0.40 and 1.31 for predicting no change", "least_change_taken_as_resolved": "0.65 eV"}, "hole barrier": {"bar": "missed, with an error in a change of substrate of 0.80 eV, against a bar of 0.40 and 1.71 for predicting no change", "least_change_taken_as_resolved": "0.8 eV"}}, "failed": {"a barrier's change between two metals on one substrate": "an error of 0.44 eV, against a bar of 0.40 and 0.38 for predicting no change", "work of separation": "an error in a change of 1.04 J/m², against a bar of 0.45 and 0.54 for predicting no change"}}, "known_limit": "Against measurements of liquid metals on crystals with a gap, this method's works of separation did worse than predicting no change. They are those of ideal, clean faces, and can be many times the measured ones, above all on diamond, SiC and nitrides. Where our DFT code holds a lanthanide's 4f shell in the core, it uses pslibrary's PAW files with an added f projector. That projector was set by agreement with VASP, so a repeat in VASP isn't wholly independent. Our DFT code often warns that a k-mesh, which is shifted off Γ, lacks the crystal's symmetry. For 107 bulk crystals with that warning, the HSE06 gaps were within 0.1 eV of VASP's. Its effect on the slabs is untested.", "warnings": ["The 4f electrons of Lu are held in the core, as for a trivalent atom, by pslibrary's PAW files with an added f projector that was set by agreement with VASP.", "Nothing tests how far the two crystals would react in time, or whether this interface could be grown. Other faces, endings or oxygen contents can give very different values."], "caution": "Some of these results are doubtful; see the notes after them.", "substrate": {"formula": "TiO2", "space_group": "I4_1/amd", "lattice_lengths_A": [3.785, 3.785, 9.516], "face": "(112)", "cells_in_the_ending": 1, "outer_planes_before_relaxing": "O₂, Ti₂ at 1.0 Å, O₂ at 1.9 Å, O₂ at 2.3 Å", "on_the_relaxed_bare_face": "each element's outermost atom lies at a depth of 0.0 Å for O and 1.0 Å for Ti", "hse06_gap_eV": 3.59, "r2scan_rvv10_gap_without_spin_orbit_coupling_eV": 2.48, "spin_orbit_coupling_included": false, "bare_ionisation_energy_eV": 8.77, "bare_electron_affinity_eV": 5.17}, "film": {"formula": "LuPd", "space_group": "Pm-3m", "lattice_lengths_A": [3.395, 3.395, 3.395], "face": "(100)", "cells_in_the_ending": 1, "outer_planes_before_relaxing": "Lu, Pd at 1.7 Å", "on_the_relaxed_bare_face": "each element's outermost atom lies at a depth of 0.0 Å for Lu and 1.5 Å for Pd", "note": "The lattice lengths are the unstrained crystal's, and the bare levels the strained film's.", "bare_work_function_eV": 3.63}, "fit": "5 cells of LuPd(100) on 2 of TiO₂(112), with [02-1] along [3-1-1], in 58.5 Å² and 136 atoms; the film is strained by +1.7% and −0.3% in the plane and −0.6% along its normal", "values": {"electron_barrier_eV": 0.21, "hole_barrier_eV": 3.38, "work_of_separation_J_per_m2": 2.6, "shortest_distance_across_A": 2.11, "interface_dipole_eV": -1.75}, "standard_errors": {"electron_barrier_eV": 0.2, "hole_barrier_eV": 0.2, "interface_dipole_eV": 0.2}, "definitions": {"electron_barrier_eV": "The substrate's conduction edge less the Fermi level.", "hole_barrier_eV": "The Fermi level less the substrate's valence edge.", "work_of_separation_J_per_m2": "The energy to part the interface into two relaxed slabs, with the film still strained.", "shortest_distance_across_A": "The shortest distance between an atom of the substrate and one of the film.", "interface_dipole_eV": "How far joining raises the film's levels against the substrate's, from where a common vacuum level puts them.", "standard_errors": "Rough allowances for tied endings, a field in a slab, charge in r²SCAN's bands or a semimetal's gap on the k-mesh. They aren't statistical, and leave out the method's own error."}, "search": ["the learned potential PET-MAD, with D3's dispersion, relaxed 32 placings of 2 pairs of endings, and has a work of separation of 2.61 J/m² for this one", "TiO₂ ends, before relaxing and in one cell of its face, in O₂, Ti₂ at 1.0 Å, O₂ at 1.9 Å, O₂ at 2.3 Å", "LuPd ends, before relaxing and in one cell of its face, in Lu, Pd at 1.7 Å"], "other_endings": [], "bonding": "shortest distance across 2.11 Å (Lu–O, the film's atom first); contacts within 1.17 times their covalent radii and 0.7 Å of both atoms' shortest: Lu–O 13.7 per nm² at 2.11–2.25 Å, Lu–Ti 1.7 per nm² at 2.90 Å", "structure": {"cell_A": [[5.353, 5.459, 0.0], [-5.353, 5.459, 0.0], [0.0, 0.0, 44.8]], "symbols": "O O Ti Ti O O O O Ti Ti O O O O Ti Ti O O O O Ti Ti O O O O Ti Ti O O O O Ti Ti O O O O Ti Ti O O O O Ti Ti O O O O Ti Ti O O O O Ti Ti O O O O Ti Ti O O O O Ti Ti O O O O Ti Ti O O O O Ti Ti O O O O Ti Ti O O O O Ti Ti O O Pd Lu Pd Lu Pd Lu Pd Lu Pd Lu Pd Lu Pd Lu Pd Lu Pd Lu Pd Lu Pd Lu Pd Lu Pd Lu Pd Lu Pd Lu Pd Lu Pd Lu Pd Lu Pd Lu Pd Lu", "substrate_atoms": 96, "positions_from_the_learned_potential_A": [[4.09, 4.95, 6.68], [-0.08, 7.68, 6.68], [-1.13, 6.46, 7.67], [-0.22, 9.19, 7.67], [0.07, 0.15, 8.66], [-1.41, 8.34, 8.66], [1.33, 3.52, 8.92], [-2.67, 6.24, 8.92], [1.42, 5.18, 9.95], [-2.76, 7.91, 9.95], [2.69, 4.19, 10.92], [1.33, 1.46, 10.92], [-1.36, 7.58, 11.3], [0.02, 10.31, 11.3], [-1.34, 9.29, 12.26], [-0.0, 6.56, 12.26], [0.0, 8.29, 13.23], [-1.34, 5.56, 13.23], [-4.01, 6.25, 13.62], [2.68, 3.52, 13.62], [1.34, 2.52, 14.59], [2.68, 5.25, 14.59], [-2.68, 6.98, 15.57], [1.34, 4.25, 15.57], [4.01, 4.94, 15.95], [0.0, 7.67, 15.95], [-1.34, 6.67, 16.93], [0.0, 9.4, 16.93], [0.0, 5.67, 17.9], [-1.34, 8.4, 17.9], [1.34, 3.62, 18.29], [-2.68, 6.35, 18.29], [1.34, 5.35, 19.26], [-2.68, 8.08, 19.26], [2.71, 4.35, 20.24], [1.33, 1.62, 20.26], [-1.34, 7.71, 20.63], [0.03, 10.46, 20.64], [-1.28, 9.46, 21.54], [-0.03, 6.73, 21.56], [-0.04, 8.39, 22.66], [-1.3, 5.68, 22.68], [-4.05, 6.37, 22.97], [2.71, 3.63, 22.87], [1.42, 2.7, 23.76], [2.63, 5.36, 23.78], [-2.89, 7.02, 25.11], [1.66, 4.2, 25.11], [-1.26, 4.95, 6.68], [-0.08, 2.22, 6.68], [4.23, 6.46, 7.67], [-0.22, 3.73, 7.67], [0.07, 5.61, 8.66], [-1.41, 2.88, 8.66], [1.33, 8.97, 8.92], [2.68, 6.24, 8.92], [-3.93, 5.18, 9.95], [2.59, 7.91, 9.95], [-2.67, 4.19, 10.92], [1.33, 6.92, 10.92], [-1.36, 2.12, 11.3], [0.02, 4.85, 11.3], [-1.34, 3.83, 12.26], [-0.0, 1.1, 12.26], [-0.0, 2.83, 13.23], [4.01, 5.56, 13.23], [1.34, 6.25, 13.62], [-2.68, 3.52, 13.62], [1.34, 7.98, 14.59], [-2.68, 5.25, 14.59], [2.68, 6.98, 15.57], [-4.01, 4.25, 15.57], [-1.34, 4.94, 15.95], [-0.0, 2.21, 15.95], [4.01, 6.67, 16.93], [0.0, 3.94, 16.93], [-0.0, 0.21, 17.9], [-1.34, 2.94, 17.9], [1.34, 9.08, 18.29], [2.68, 6.35, 18.29], [-4.01, 5.35, 19.26], [2.68, 8.08, 19.26], [-2.67, 4.34, 20.26], [1.33, 7.07, 20.28], [-1.36, 2.27, 20.65], [0.0, 4.99, 20.65], [-1.34, 4.01, 21.58], [-0.02, 1.29, 21.57], [-0.07, 2.97, 22.67], [4.1, 5.67, 22.66], [1.28, 6.31, 22.99], [-2.71, 3.63, 22.95], [1.36, 8.06, 23.88], [-2.74, 5.38, 23.83], [2.63, 7.0, 25.02], [-3.69, 4.19, 25.14], [0.03, 4.52, 38.12], [-1.04, 6.7, 36.72], [0.03, 4.52, 34.96], [-1.03, 6.71, 33.3], [0.04, 4.52, 31.61], [-1.04, 6.7, 29.94], [-0.11, 4.58, 28.27], [-1.19, 6.69, 26.45], [3.24, 3.43, 38.12], [2.17, 5.61, 36.72], [3.25, 3.43, 34.96], [2.18, 5.62, 33.3], [3.25, 3.43, 31.61], [2.17, 5.61, 29.96], [3.35, 3.43, 28.31], [2.13, 5.66, 26.68], [-1.04, 1.24, 38.12], [-2.11, 3.43, 36.72], [-1.04, 1.25, 34.96], [-2.1, 3.43, 33.3], [-1.03, 1.25, 31.61], [-2.12, 3.38, 29.88], [-0.91, 1.23, 28.23], [-2.08, 3.24, 26.36], [-3.18, 5.61, 38.12], [1.1, 2.33, 36.72], [-3.18, 5.62, 34.96], [1.11, 2.34, 33.3], [-3.18, 5.62, 31.61], [1.11, 2.37, 29.97], [-3.18, 5.62, 28.35], [1.26, 2.57, 26.68], [1.1, 7.79, 38.12], [0.03, 9.98, 36.72], [1.1, 7.8, 34.96], [0.04, 9.98, 33.3], [1.11, 7.8, 31.61], [0.05, 10.0, 29.97], [1.05, 7.83, 28.27], [0.13, 9.96, 26.58]], "relaxed_positions_A": [[4.09, 4.95, 6.68], [-0.08, 7.68, 6.68], [-1.13, 6.46, 7.67], [-0.22, 9.19, 7.67], [0.07, 0.15, 8.66], [-1.41, 8.34, 8.66], [1.33, 3.52, 8.92], [-2.67, 6.24, 8.92], [1.42, 5.18, 9.95], [-2.76, 7.91, 9.95], [2.69, 4.19, 10.92], [1.33, 1.46, 10.92], [-1.36, 7.58, 11.3], [0.02, 10.31, 11.3], [-1.34, 9.29, 12.26], [0.0, 6.56, 12.26], [0.0, 8.29, 13.23], [-1.34, 5.56, 13.23], [-4.01, 6.25, 13.62], [2.68, 3.52, 13.62], [1.34, 2.52, 14.59], [2.68, 5.25, 14.59], [-2.68, 6.98, 15.57], [1.34, 4.25, 15.57], [4.01, 4.94, 15.95], [0.0, 7.67, 15.95], [-1.34, 6.67, 16.93], [0.0, 9.4, 16.93], [0.0, 5.67, 17.9], [-1.34, 8.4, 17.9], [1.34, 3.62, 18.29], [-2.68, 6.35, 18.29], [1.34, 5.35, 19.26], [-2.68, 8.08, 19.26], [2.71, 4.36, 20.24], [1.34, 1.63, 20.26], [-1.33, 7.73, 20.62], [0.03, 10.48, 20.63], [-1.29, 9.48, 21.55], [-0.04, 6.73, 21.55], [-0.06, 8.4, 22.68], [-1.3, 5.7, 22.69], [-4.01, 6.37, 22.93], [2.66, 3.62, 22.83], [1.4, 2.64, 23.79], [2.61, 5.3, 23.75], [-2.92, 7.0, 25.17], [1.68, 4.2, 25.17], [-1.26, 4.95, 6.68], [-0.08, 2.22, 6.68], [4.23, 6.46, 7.67], [-0.22, 3.73, 7.67], [0.07, 5.61, 8.66], [-1.41, 2.88, 8.66], [1.33, 8.97, 8.92], [2.68, 6.24, 8.92], [-3.93, 5.18, 9.95], [2.59, 7.91, 9.95], [-2.67, 4.19, 10.92], [1.33, 6.92, 10.92], [-1.36, 2.12, 11.3], [0.02, 4.85, 11.3], [-1.34, 3.83, 12.26], [0.0, 1.1, 12.26], [0.0, 2.83, 13.23], [4.01, 5.56, 13.23], [1.34, 6.25, 13.62], [-2.68, 3.52, 13.62], [1.34, 7.98, 14.59], [-2.68, 5.25, 14.59], [2.68, 6.98, 15.57], [-4.01, 4.25, 15.57], [-1.34, 4.94, 15.95], [0.0, 2.21, 15.95], [4.01, 6.67, 16.93], [0.0, 3.94, 16.93], [0.0, 0.21, 17.9], [-1.34, 2.94, 17.9], [1.34, 9.08, 18.29], [2.68, 6.35, 18.29], [-4.01, 5.35, 19.26], [2.68, 8.08, 19.26], [-2.67, 4.35, 20.26], [1.34, 7.07, 20.28], [-1.36, 2.28, 20.66], [0.0, 4.99, 20.66], [-1.35, 4.01, 21.58], [-0.0, 1.3, 21.58], [-0.1, 2.96, 22.71], [4.13, 5.67, 22.71], [1.29, 6.31, 22.98], [-2.72, 3.65, 22.94], [1.37, 8.04, 23.87], [-2.73, 5.36, 23.84], [2.59, 7.01, 25.07], [-3.66, 4.18, 25.17], [0.02, 4.52, 38.03], [-1.05, 6.7, 36.63], [0.03, 4.52, 34.88], [-1.04, 6.71, 33.21], [0.03, 4.53, 31.52], [-1.05, 6.7, 29.86], [-0.16, 4.6, 28.23], [-1.23, 6.68, 26.45], [3.23, 3.43, 38.03], [2.17, 5.61, 36.63], [3.24, 3.43, 34.88], [2.17, 5.62, 33.21], [3.24, 3.43, 31.52], [2.16, 5.6, 29.89], [3.39, 3.44, 28.28], [2.13, 5.67, 26.66], [-1.05, 1.24, 38.03], [-2.12, 3.43, 36.63], [-1.04, 1.25, 34.88], [-2.11, 3.43, 33.21], [-1.04, 1.25, 31.52], [-2.13, 3.36, 29.81], [-0.9, 1.21, 28.21], [-2.12, 3.23, 26.38], [-3.19, 5.61, 38.03], [1.1, 2.34, 36.63], [-3.19, 5.62, 34.88], [1.1, 2.34, 33.21], [-3.18, 5.62, 31.52], [1.11, 2.38, 29.89], [-3.19, 5.59, 28.32], [1.23, 2.59, 26.68], [1.09, 7.8, 38.03], [0.02, 9.98, 36.63], [1.1, 7.8, 34.88], [0.03, 9.98, 33.21], [1.1, 7.8, 31.52], [0.05, 10.01, 29.9], [1.0, 7.84, 28.22], [0.13, 9.99, 26.54]], "largest_force_eV_per_A": 0.021}, "notes_on_the_results": {"warnings": ["The Fermi level has reached r²SCAN's own conduction band, whose carriers hold it back, so the barriers are less sure. The edges are read just behind the relaxed atoms."]}, "run_times": ["structure search with the learned potential PET-MAD and D3 (136 atoms): 262 s on 16 vCPUs (AMD EPYC).", "r²SCAN+rVV10 potentials and edges of a bulk crystal in our DFT code (6 atoms): 7 s on 16 vCPUs (Intel Xeon).", "HSE06 band edges of a bulk crystal in our DFT code (6 atoms): 8 s on 16 vCPUs (AMD EPYC).", "r²SCAN+rVV10 relaxation of a slab in our DFT code, 2 runs (40 to 136 atoms): 149 to 1,415 s each on 16 vCPUs (AMD EPYC, Intel Xeon).", "r²SCAN+rVV10 single point of a slab in our DFT code, 2 runs (40 to 136 atoms): 164 to 1,780 s each on 16 vCPUs (AMD EPYC, Intel Xeon).", "r²SCAN+rVV10 relaxation of a slab in our DFT code (96 atoms): 46 s on 16 vCPUs (AMD EPYC).", "r²SCAN+rVV10 single point of a slab in our DFT code (96 atoms): 58 s on 16 vCPUs (AMD EPYC)."]}